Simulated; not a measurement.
{"subject": "Diffusion of Ru in place of Al, with one Al vacancy, along the (112)[1-10] symmetric tilt boundary of CuAl2 (θ phase)", "series": ["Vacancies, alone or with a guest, diffusing along the (112)[1-10] symmetric tilt boundary of CuAl2 (θ phase), in which the moving element changes", "Diffusion of Ru in place of Al, with one Al vacancy, along grain boundaries of CuAl2 (θ phase), in which the boundary changes"], "method": "Plane-wave PAW r²SCAN, at a cutoff of 450 eV, with no spin–orbit coupling, zero-point energy, tunnelling or entropy. The periodic cell has 138 sites and one defect, 9.8 Å from its images. Its size is fixed, as are the atoms at its second boundary, 12.1 Å away. The perfect crystal's cell has 96 sites, and meshes that are about as dense. A learned potential proposed the defect's forms and the hops between them, some of several atoms at once, within about 4.5 Å of the boundary. An optimiser of ours then relaxed on r²SCAN's forces the forms that might be lowest, and the forms and saddles of the lowest routes, aiming at 0.03 eV/Å, on 6 k-points and with a Gaussian smearing of 0.25 eV. It passed by those of the host's hops that the potential, corrected by the case's DFT results, put about 0.3 eV or more under their route's top. Hops in which atoms pass from site to site in a ring round the cell, or that take an antisite about half its width from the rest of the defect, were left out. Each relaxed hop was traced from end to end, in steps that move no atom by more than about 1 Å, so a short one may have no points but its ends and its top. No frequencies were calculated. Each energy is a single point on 31 k-points, with a search for lower electronic states, extrapolated from a smearing of 0.15 eV. There the program solves a few k-points and interpolates to the rest, and the search's trials take a coarser mesh. The other methods are such single points on r²SCAN's deciding structures, on 31 k-points, scaled to their own volume of CuAl2: PBEsol (360 eV, lengths × 1.0011) and RPBE (360 eV, lengths × 1.0199). Lengths, charges and moments are r²SCAN's. A route is a chain of hops that carries Ru on without end, at least partly along the named direction, and its migration barrier is its highest point over that defect's lowest form. A guest and its vacancy or extra atom travel together, within about half the cell's width, so routes on which they part are left out. Of the host's atoms only Al was sent from site to site, so forms and routes with antisites weren't sought, though any that turned up count. They could raise or lower the barrier. Each migration barrier counts from the lowest state in its own cell, so where the boundary binds the mover it can have a higher one than the crystal and still carry more.", "known_errors": "In random cases without a gap, a second search, twice as hard and on another potential, changed the easiest direction's value by 0.03 eV on average (2% of the mean value), and by over 0.1 eV in 4 of 32, and the other direction's by 0.02 eV on average (1% of the mean value), and by over 0.1 eV in 3 of 32. In tests, mostly of metals' grain boundaries, a new search in a cell of about twice the area changed the easiest direction's value by 0.15 eV on average (8% of the mean value), and by over 0.1 eV in 7 of 12, and the other direction's by 0.13 eV on average (6% of the mean value), and by over 0.1 eV in 3 of 11. One ordered boundary or interface at 0 K isn't a real one, which is more disordered and has many routes. ", "lab_check": "Too few measurements could be compared to pass or fail our migration barriers in conducting compounds. The mean error of r²SCAN was 1.56 eV for 3 loosely measured activation energies of guests in films of TiN (205% of their size, with all of ours too high). Such measurements disagree widely, and a film may have open gaps between its grains.", "clean_boundary": {"method": "r²SCAN", "crystal": "θ phase", "disorientation_deg": 59.03, "energy_J_m2": 0.232, "excess_volume_A": 0.06, "roomiest_hole_radius_A": 2.33, "roomiest_hole_radius_in_the_bulk_A": 1.85, "repeat_in_coincidence_cells": 2, "found_by": "A search of 14,672 trials on interatomic potentials, ranked by the learned PET-MAD, varied the grains' slide, the boundary's number of atoms and its repeat, at the crystal's composition. r²SCAN relaxed the lowest candidates, and this is the lowest of those that ended soundly, or the simplest that ties with it."}, "doubts": ["At the boundary a lone Al vacancy's lowest form has antisites in r²SCAN. Those weren't sought systematically beside the guest, so the pair may be only metastable, and its values don't compare with that vacancy's.", "Some of these results are doubtful; see the notes after them."], "in_the_perfect_crystal": [{"defect": "Ru in place of Al, with one Al vacancy", "searched": {"PET-MAD": {"starts": 122, "forms": 25, "paths": 43}, "r²SCAN": {"forms": 11, "paths": 1}}, "forms": [{"form": "A", "Ru": {"neighbours_A": {"Al": [2.44, 2.78, 2.79, 2.8, 2.8, 2.82, 2.85, 2.93], "Cu": [2.71, 2.72, 2.76, 2.77]}, "next_atom_beyond_those_A": 3.49, "Voronoi_volume_A3": 15.2, "from_the_nearest_Al_site_A": 0.33, "Bader_charge_e": -1.69, "moment_muB": 0.0}, "emptiest_Al_site_before_it_was_emptied": {"neighbours_A": {"Cu": [2.56, 2.56, 2.56, 2.56], "Al": [2.7, 2.85, 2.85, 3.07, 3.07, 3.07, 3.07, 3.19, 3.19, 3.19, 3.19]}, "next_atom_beyond_those_A": 4.24, "Voronoi_volume_A3": 15.6}, "nearest_atom_to_that_site_now_A": 2.56, "Ru_to_that_A": 3.1, "over_the_lowest_form_eV": {"r²SCAN": 0.0}}, {"form": "B", "Ru": {"neighbours_A": {"Al": [2.46, 2.74, 2.74, 2.88, 2.89, 2.9, 2.9, 2.97, 2.99], "Cu": [2.71, 2.71, 2.71, 2.72]}, "next_atom_beyond_those_A": 3.4, "Voronoi_volume_A3": 14.9, "from_the_nearest_Al_site_A": 0.27, "moment_muB": 0.0}, "emptiest_Al_site_before_it_was_emptied": {"neighbours_A": {"Cu": [2.56, 2.56, 2.56, 2.56], "Al": [2.7, 2.85, 2.85, 3.07, 3.07, 3.07, 3.07, 3.19, 3.19, 3.19, 3.19]}, "next_atom_beyond_those_A": 4.24, "Voronoi_volume_A3": 15.6}, "nearest_atom_to_that_site_now_A": 2.56, "Ru_to_that_A": 5.37, "over_the_lowest_form_eV": {"r²SCAN": 0.06}}, {"form": "C", "Ru": {"neighbours_A": {"Al": [2.45, 2.74, 2.8, 2.85, 2.86, 2.92, 2.92, 2.99, 3.0], "Cu": [2.72, 2.73, 2.74, 2.74]}, "next_atom_beyond_those_A": 3.43, "Voronoi_volume_A3": 15.0, "from_the_nearest_Al_site_A": 0.29, "Bader_charge_e": -1.56, "moment_muB": 0.0}, "emptiest_Al_site_before_it_was_emptied": {"neighbours_A": {"Cu": [2.56, 2.56, 2.56, 2.56], "Al": [2.7, 2.85, 2.85, 3.07, 3.07, 3.07, 3.07, 3.19, 3.19, 3.19, 3.19]}, "next_atom_beyond_those_A": 4.24, "Voronoi_volume_A3": 15.6}, "nearest_atom_to_that_site_now_A": 2.59, "Ru_to_that_A": 5.42, "over_the_lowest_form_eV": {"r²SCAN": 0.08}}, {"form": "D", "Ru": {"neighbours_A": {"Al": [2.41, 2.74, 2.74, 2.75, 2.93, 2.93, 2.97, 2.97], "Cu": [2.71, 2.71, 2.77, 2.77]}, "next_atom_beyond_those_A": 3.56, "Voronoi_volume_A3": 15.6, "from_the_nearest_Al_site_A": 0.44, "Bader_charge_e": -1.61, "moment_muB": 0.0}, "emptiest_Al_site_before_it_was_emptied": {"neighbours_A": {"Cu": [2.56, 2.56, 2.56, 2.56], "Al": [2.7, 2.85, 2.85, 3.07, 3.07, 3.07, 3.07, 3.19, 3.19, 3.19, 3.19]}, "next_atom_beyond_those_A": 4.24, "Voronoi_volume_A3": 15.6}, "nearest_atom_to_that_site_now_A": 2.52, "Ru_to_that_A": 3.21, "over_the_lowest_form_eV": {"r²SCAN": 0.3}}], "main_hops": [{"hop": 1, "between_forms": ["D", "D"], "atoms_that_move_A": [["Ru", 3.59]], "Ru_at_the_top": {"neighbours_A": {"Cu": [2.5, 2.5, 3.11, 3.11], "Al": [2.51, 2.51, 2.67, 2.9, 2.9]}, "next_atom_beyond_those_A": 3.16, "Voronoi_volume_A3": 17.0, "Bader_charge_e": -1.69, "moment_muB": 0.0}, "top_over_its_two_ends_eV": {"r²SCAN": [0.87, 0.87]}, "top_over_the_lowest_form_eV": {"r²SCAN": 1.18}}], "lowest_route_in_any_direction": {"hops_in_a_repeat": 6, "repeat_A": 4.8, "highest_hop": 1, "migration_barrier_eV": {"r²SCAN": 1.18, "PBEsol": 1.14, "RPBE": 0.99}}}], "at_the_boundary": [{"defect": "Ru in place of Al, with one Al vacancy", "searched": {"PET-MAD": {"starts": 732, "forms": 498, "paths": 416}, "r²SCAN": {"forms": 35, "paths": 13, "further_tops_looked_at": 4}}, "forms": [{"form": "A", "Ru": {"height_A": 0.32, "neighbours_A": {"Al": [2.43, 2.51, 2.52, 2.53, 2.55, 2.68, 2.7, 2.7], "Cu": [2.64, 2.77, 2.82]}, "next_atom_beyond_those_A": 4.02, "Voronoi_volume_A3": 13.1, "from_the_nearest_Al_site_A": 1.9, "moment_muB": 0.0}, "antisites": ["Cu on Al, 2.5 Å from the empty site", "Cu on Al, 5.1 Å from the empty site"], "atoms_between_sites": ["Al", "Al", "Al", "Al", "Ru"], "element_of_the_empty_site": "Cu", "emptiest_Al_site_before_it_was_emptied": {"height_A": 0.2, "neighbours_A": {"Cu": [2.45, 2.46, 2.54], "Al": [2.72, 2.76, 2.81, 2.84, 2.84, 2.87, 2.9, 3.06]}, "next_atom_beyond_those_A": 3.19, "Voronoi_volume_A3": 14.9}, "nearest_atom_to_that_site_now_A": 0.23, "Ru_to_that_A": 4.09, "host_atoms_well_off_their_sites": 4, "over_the_lowest_form_eV": {"r²SCAN": 0.0}}, {"form": "B", "Ru": {"height_A": 0.32, "neighbours_A": {"Al": [2.46, 2.5, 2.51, 2.54, 2.57, 2.67, 2.69, 2.7], "Cu": [2.68, 2.79, 2.84]}, "next_atom_beyond_those_A": 4.1, "Voronoi_volume_A3": 13.2, "from_the_nearest_Al_site_A": 1.96, "moment_muB": 0.0}, "antisites": ["Cu on Al, 2.5 Å from the empty site"], "atoms_between_sites": ["Al", "Al", "Al", "Cu", "Ru"], "element_of_the_empty_site": "Cu", "emptiest_Al_site_before_it_was_emptied": {"height_A": 0.2, "neighbours_A": {"Cu": [2.45, 2.46, 2.54], "Al": [2.72, 2.76, 2.81, 2.84, 2.84, 2.87, 2.9, 3.06]}, "next_atom_beyond_those_A": 3.19, "Voronoi_volume_A3": 14.9}, "nearest_atom_to_that_site_now_A": 0.18, "Ru_to_that_A": 4.08, "host_atoms_well_off_their_sites": 3, "over_the_lowest_form_eV": {"r²SCAN": 0.05}}, {"form": "C", "Ru": {"height_A": 0.32, "neighbours_A": {"Al": [2.48, 2.5, 2.51, 2.53, 2.54, 2.68, 2.7, 2.7], "Cu": [2.65, 2.75, 2.83]}, "next_atom_beyond_those_A": 3.98, "Voronoi_volume_A3": 13.1, "from_the_nearest_Al_site_A": 1.93, "moment_muB": 0.0}, "antisites": ["Cu on Al, 2.5 Å from the empty site"], "atoms_between_sites": ["Al", "Al", "Al", "Cu", "Ru"], "element_of_the_empty_site": "Cu", "emptiest_Al_site_before_it_was_emptied": {"height_A": 0.22, "neighbours_A": {"Cu": [2.43, 2.46, 2.49], "Al": [2.66, 2.68, 2.82, 2.92, 2.94, 2.96, 2.99, 3.01, 3.06]}, "next_atom_beyond_those_A": 3.76, "Voronoi_volume_A3": 14.9}, "nearest_atom_to_that_site_now_A": 0.27, "Ru_to_that_A": 3.84, "host_atoms_well_off_their_sites": 4, "over_the_lowest_form_eV": {"r²SCAN": 0.1}}, {"form": "D", "Ru": {"height_A": 1.8, "neighbours_A": {"Al": [2.45, 2.52, 2.54, 2.7, 2.78, 2.81, 2.96], "Cu": [2.51, 2.55, 2.69, 2.73]}, "next_atom_beyond_those_A": 3.27, "Voronoi_volume_A3": 13.8, "from_the_nearest_Al_site_A": 0.72, "moment_muB": 0.0}, "emptiest_Al_site_before_it_was_emptied": {"height_A": 1.85, "neighbours_A": {"Cu": [2.39, 2.42, 2.48, 2.53], "Al": [2.7, 2.72, 2.84, 2.98, 3.01]}, "next_atom_beyond_those_A": 3.06, "Voronoi_volume_A3": 14.5}, "nearest_atom_to_that_site_now_A": 2.19, "Ru_to_that_A": 4.63, "over_the_lowest_form_eV": {"r²SCAN": 1.83}}, {"form": "E", "Ru": {"height_A": 0.24, "neighbours_A": {"Al": [2.55, 2.56, 2.57, 2.64, 2.72, 2.73, 2.87, 2.87], "Cu": [2.58, 2.68, 2.8, 2.98]}, "next_atom_beyond_those_A": 3.71, "Voronoi_volume_A3": 14.2, "from_the_nearest_Al_site_A": 0.44, "moment_muB": 0.0}, "emptiest_Al_site_before_it_was_emptied": {"height_A": 2.22, "neighbours_A": {"Cu": [2.41, 2.44, 2.52, 2.61], "Al": [2.7, 2.75, 2.83, 2.9, 2.91, 2.92]}, "next_atom_beyond_those_A": 3.13, "Voronoi_volume_A3": 14.6}, "nearest_atom_to_that_site_now_A": 2.24, "Ru_to_that_A": 3.13, "over_the_lowest_form_eV": {"r²SCAN": 1.86}}], "main_hops": [{"hop": 1, "between_forms": ["one that isn't listed", "one that isn't listed"], "atoms_that_move_A": [["Al", 3.08], ["Ru", 3.01], ["Cu", 0.97], ["Al", 0.91]], "Ru_at_the_top": {"height_A": 1.5, "neighbours_A": {"Al": [2.42, 2.51, 2.55, 2.64, 2.79], "Cu": [2.57, 2.64, 2.84]}, "next_atom_beyond_those_A": 3.44, "Voronoi_volume_A3": 17.0, "moment_muB": 0.0}, "top_over_the_lowest_form_eV": {"r²SCAN": 2.55}}, {"hop": 2, "between_forms": ["E", "D"], "atoms_that_move_A": [["Al", 2.65], ["Ru", 2.57]], "Ru_at_the_top": {"height_A": 0.63, "neighbours_A": {"Al": [2.43, 2.45, 2.59, 2.66, 2.9, 2.97], "Cu": [2.59, 2.66, 2.93]}, "next_atom_beyond_those_A": 3.48, "Voronoi_volume_A3": 16.1, "moment_muB": 0.0}, "top_over_its_two_ends_eV": {"r²SCAN": [0.69, 0.73]}, "top_over_the_lowest_form_eV": {"r²SCAN": 2.55}}], "lowest_route_along_[1-10]": {"hops_in_a_repeat": 28, "repeat_A": {"[1-10]": 8.49, "[11-1]": 4.88}, "highest_hop": 2, "migration_barrier_eV": {"r²SCAN": 2.55, "PBEsol": 2.73, "RPBE": 2.34}}, "lowest_route_along_[11-1]": {"hops_in_a_repeat": 28, "repeat_A": {"[1-10]": 8.49, "[11-1]": 4.88}, "highest_hop": 2, "migration_barrier_eV": {"r²SCAN": 2.55, "PBEsol": 2.73, "RPBE": 2.34}}}], "result": {"in the perfect crystal": {"migration_barrier_eV": {"r²SCAN": 1.18, "PBEsol": 1.14, "RPBE": 0.99}}, "along [1-10]": {"migration_barrier_eV": {"r²SCAN": 2.55, "PBEsol": 2.73, "RPBE": 2.34}}, "along [11-1]": {"migration_barrier_eV": {"r²SCAN": 2.55, "PBEsol": 2.73, "RPBE": 2.34}}, "segregation_energy_eV_negative_if_bound": {"r²SCAN": -2.56, "PBEsol": -2.79, "RPBE": -2.51}, "easiest_top_over_the_lowest_state_in_the_perfect_crystal_eV": {"r²SCAN": -0.01, "PBEsol": -0.06, "RPBE": -0.17}, "easiest_direction_less_the_perfect_crystal_eV": {"r²SCAN": 1.37, "PBEsol": 1.59, "RPBE": 1.35}, "agreement": "The methods agree on the sign. In r²SCAN, PBEsol and RPBE the migration barrier is higher along the boundary. They span 0.24 eV, or 15% of the largest.", "with_the_segregation_energy_counted": {"about": "That difference plus the segregation energy is the change in the activation energy of the flux that this defect carries, while it's dilute and in equilibrium with the perfect crystal. A strongly bound one soon fills its sites, and then gains less. Another defect may carry more.", "easiest_direction_less_the_perfect_crystal_eV": {"r²SCAN": -1.19, "PBEsol": -1.2, "RPBE": -1.16}, "agreement": "The methods agree on the sign. In r²SCAN, PBEsol and RPBE that flux has a lower activation energy along the boundary. They span 0.04 eV, or 3% of the largest."}, "log10_rates": {"about": "The common logarithm of (kT/h) exp(−E/kT), per second, with that migration barrier as E. The prefactor is assumed, and entropies and correlation are left out, so it may be off by a few powers of ten. It's for a defect that is already there.", "at_100_C": {"easiest direction": {"r²SCAN": -21.5, "PBEsol": -24.0, "RPBE": -18.7, "spread": 5.3}, "perfect crystal": {"r²SCAN": -3.0, "PBEsol": -2.5, "RPBE": -0.5, "spread": 2.5}}, "at_400_C": {"easiest direction": {"r²SCAN": -5.9, "PBEsol": -7.3, "RPBE": -4.4, "spread": 2.9}, "perfect crystal": {"r²SCAN": 4.3, "PBEsol": 4.6, "RPBE": 5.7, "spread": 1.4}}}}, "structures": {"of": "Ru in place of Al, with one Al vacancy, at the boundary, relaxed in r²SCAN", "cell_A": [[8.4873, 4.8752, 0.0], [0.0, 9.7504, 0.0], [0.0, 0.0, 24.1337]], "boundary_at_z_A": 12.07, "symbols": "Cu Cu Cu Cu Cu Cu Cu Cu Cu Cu Cu Al Al Al Al Al Al Al Al Al Al Al Al Al Al Al Cu Cu Cu Cu Cu Cu Cu Cu Cu Cu Cu Cu Cu Cu Cu Cu Cu Cu Cu Cu Cu Cu Cu Cu Cu Cu Cu Cu Cu Cu Cu Cu Cu Cu Cu Al Al Al Al Al Al Al Al Al Al Al Al Al Al Al Al Al Al Al Al Al Al Al Al Al Al Al Al Al Al Al Al Al Al Al Al Al Al Al Al Al Al Al Al Al Al Al Al Al Al Al Al Al Al Al Al Al Al Al Al Al Al Al Al Al Al Al Al Al Al Al Al Al Al Al Ru", "lowest_form_A": [[2.21, 10.49, 0.03], [5.4, 8.66, 0.21], [7.33, 7.24, 1.54], [7.44, 12.09, 1.56], [3.24, 7.19, 1.64], [3.24, 2.31, 1.65], [5.28, 12.27, 22.18], [5.28, 7.36, 22.19], [1.08, 7.25, 22.24], [1.07, 2.35, 22.29], [2.49, 5.52, 24.07], [5.26, 6.21, 0.24], [5.37, 11.35, 0.3], [1.02, 3.48, 0.87], [1.04, 8.43, 1.06], [6.68, 4.68, 1.79], [3.84, 9.62, 1.83], [6.82, 9.65, 1.85], [3.94, 4.65, 1.85], [4.6, 9.84, 22.17], [7.44, 8.48, 22.81], [7.35, 13.24, 23.09], [3.24, 3.05, 23.46], [3.14, 7.98, 23.46], [8.26, 5.86, 23.91], [8.46, 10.73, 23.94], [7.44, 6.04, 3.77], [7.48, 10.93, 3.82], [3.22, 6.02, 3.81], [3.21, 10.9, 3.84], [7.48, 4.84, 5.89], [7.47, 9.72, 5.91], [3.22, 9.71, 5.92], [3.2, 4.85, 5.91], [7.47, 13.42, 8.02], [7.46, 8.53, 8.02], [3.22, 8.57, 8.04], [3.21, 3.69, 7.97], [3.21, 2.53, 10.01], [3.24, 7.33, 10.09], [7.48, 7.32, 10.22], [7.44, 12.19, 10.2], [8.43, 8.99, 11.88], [8.38, 4.03, 11.92], [3.24, 6.3, 12.43], [1.07, 7.5, 13.6], [0.98, 2.63, 13.57], [5.3, 7.3, 13.71], [5.39, 12.19, 13.72], [1.03, 8.64, 15.81], [1.02, 3.74, 15.8], [5.23, 8.6, 15.8], [5.22, 3.71, 15.8], [1.0, 9.8, 17.92], [1.02, 4.92, 17.9], [5.24, 4.9, 17.92], [5.26, 9.78, 17.94], [1.0, 1.24, 20.01], [1.0, 6.11, 19.99], [5.25, 6.13, 20.02], [5.26, 11.0, 20.06], [1.12, 5.89, 2.4], [1.08, 1.12, 2.42], [5.34, 12.13, 3.09], [5.32, 7.3, 3.11], [8.24, 13.33, 3.8], [8.24, 8.43, 3.82], [2.41, 3.55, 3.83], [2.44, 8.42, 3.84], [5.34, 4.74, 4.49], [5.35, 9.62, 4.5], [1.09, 1.23, 5.25], [1.1, 6.12, 5.26], [6.7, 7.28, 5.91], [6.71, 12.16, 5.92], [3.98, 7.28, 5.92], [3.99, 2.41, 5.9], [1.1, 8.47, 6.62], [1.08, 3.59, 6.59], [5.36, 4.93, 7.31], [5.35, 9.79, 7.35], [8.2, 10.99, 8.04], [8.21, 6.11, 8.05], [2.44, 10.99, 7.99], [2.42, 6.13, 8.01], [5.37, 7.27, 8.66], [5.37, 12.17, 8.62], [1.06, 8.64, 9.46], [1.06, 3.82, 9.46], [6.77, 9.8, 10.11], [6.78, 4.92, 10.15], [4.06, 9.95, 10.13], [4.07, 5.01, 10.01], [1.13, 6.24, 10.97], [5.27, 12.55, 11.38], [5.34, 7.79, 11.39], [2.62, 3.79, 12.0], [2.59, 8.69, 11.97], [1.14, 1.31, 10.94], [7.44, 11.21, 12.71], [7.39, 6.31, 12.71], [1.48, 10.02, 13.81], [4.83, 4.87, 13.6], [1.44, 5.13, 13.81], [4.8, 9.75, 13.61], [7.38, 8.71, 14.33], [7.41, 13.59, 14.36], [3.15, 2.42, 14.88], [3.14, 7.33, 15.03], [0.2, 1.37, 15.88], [0.21, 6.26, 15.88], [6.02, 11.04, 15.87], [6.01, 6.16, 15.84], [3.13, 9.93, 16.5], [3.13, 5.01, 16.44], [7.37, 13.43, 17.23], [7.37, 8.55, 17.21], [1.78, 7.37, 17.9], [1.78, 2.48, 17.9], [4.5, 7.35, 17.92], [4.49, 12.23, 17.93], [7.37, 6.2, 18.56], [7.37, 11.06, 18.56], [3.13, 9.73, 19.33], [3.13, 4.85, 19.32], [0.2, 3.62, 19.97], [0.21, 8.5, 19.98], [6.03, 3.67, 20.02], [6.02, 8.55, 20.04], [3.14, 7.38, 20.67], [3.13, 2.5, 20.68], [7.37, 5.95, 21.36], [7.39, 10.94, 21.38], [1.72, 4.75, 21.9], [1.75, 9.66, 21.92], [4.55, 4.92, 22.07], [3.22, 1.38, 12.38]], "top_of_the_easiest_route_A": [[2.21, 10.49, 0.03], [5.4, 8.66, 0.21], [7.33, 7.24, 1.54], [7.44, 12.09, 1.56], [3.24, 7.19, 1.64], [3.24, 2.31, 1.65], [5.28, 12.27, 22.18], [5.28, 7.36, 22.19], [1.08, 7.25, 22.24], [1.07, 2.35, 22.29], [2.49, 5.52, 24.07], [5.26, 6.21, 0.24], [5.37, 11.35, 0.3], [1.02, 3.48, 0.87], [1.04, 8.43, 1.06], [6.68, 4.68, 1.79], [3.84, 9.62, 1.83], [6.82, 9.65, 1.85], [3.94, 4.65, 1.85], [4.6, 9.84, 22.17], [7.44, 8.48, 22.81], [7.35, 13.24, 23.09], [3.24, 3.05, 23.46], [3.14, 7.98, 23.46], [8.26, 5.86, 23.91], [8.46, 10.73, 23.94], [7.44, 6.04, 3.76], [7.47, 10.91, 3.83], [3.22, 6.0, 3.83], [3.2, 10.9, 3.84], [7.45, 4.84, 5.89], [7.45, 9.71, 5.96], [3.2, 9.7, 5.9], [3.19, 4.81, 5.93], [7.46, 13.34, 7.97], [7.41, 8.52, 8.1], [3.19, 8.48, 7.97], [3.14, 3.64, 8.02], [3.23, 2.41, 10.13], [3.29, 7.29, 10.14], [7.41, 7.25, 10.26], [7.45, 12.26, 10.3], [5.38, 8.82, 11.46], [6.33, 4.03, 12.11], [3.11, 6.01, 12.42], [1.21, 7.48, 13.66], [1.06, 2.54, 13.57], [5.23, 7.44, 13.64], [5.24, 12.31, 13.71], [1.05, 8.64, 15.83], [1.03, 3.8, 15.7], [5.31, 8.66, 15.78], [5.29, 3.75, 15.9], [1.04, 9.83, 17.9], [1.02, 4.93, 17.86], [5.28, 4.96, 17.96], [5.3, 9.83, 17.92], [1.02, 1.25, 20.0], [1.01, 6.12, 19.98], [5.27, 6.16, 20.04], [5.27, 11.01, 20.05], [1.12, 5.9, 2.42], [1.07, 1.11, 2.42], [5.34, 12.12, 3.09], [5.32, 7.29, 3.12], [8.23, 13.32, 3.79], [8.22, 8.43, 3.84], [2.4, 3.54, 3.84], [2.43, 8.4, 3.83], [5.33, 4.73, 4.49], [5.34, 9.61, 4.51], [1.07, 1.25, 5.25], [1.08, 6.08, 5.25], [6.7, 7.27, 5.92], [6.71, 12.14, 5.9], [3.97, 7.25, 5.92], [3.98, 2.39, 5.93], [1.07, 8.43, 6.53], [1.03, 3.59, 6.65], [5.32, 4.91, 7.31], [5.32, 9.78, 7.34], [8.1, 10.91, 8.2], [8.21, 6.12, 8.01], [2.37, 10.99, 7.95], [2.35, 6.1, 8.0], [5.35, 7.26, 8.7], [5.32, 12.14, 8.64], [1.09, 8.68, 9.32], [0.98, 3.77, 9.54], [6.68, 4.87, 9.85], [3.75, 9.79, 9.94], [3.78, 4.8, 10.08], [1.13, 6.27, 10.85], [1.19, 1.51, 11.15], [5.43, 11.31, 11.35], [5.33, 6.39, 11.42], [0.27, 8.87, 11.86], [3.06, 8.44, 12.28], [3.2, 3.3, 12.39], [7.48, 11.42, 13.02], [7.48, 6.25, 12.96], [1.85, 10.02, 13.92], [4.74, 5.01, 13.88], [1.15, 4.95, 13.3], [4.61, 9.96, 13.77], [7.34, 8.77, 14.18], [7.42, 13.68, 14.5], [3.15, 2.53, 15.14], [3.2, 7.36, 15.16], [0.24, 1.38, 15.8], [0.34, 6.21, 15.72], [6.12, 11.11, 15.82], [6.06, 6.25, 15.87], [3.18, 9.92, 16.51], [3.16, 5.03, 16.52], [7.42, 13.43, 17.29], [7.42, 8.56, 17.16], [1.79, 7.37, 17.91], [1.78, 2.51, 17.86], [4.51, 7.4, 17.92], [4.51, 12.26, 17.95], [7.4, 6.24, 18.57], [7.4, 11.07, 18.56], [3.16, 9.73, 19.34], [3.14, 4.86, 19.34], [0.22, 3.63, 19.94], [0.23, 8.51, 19.98], [6.05, 3.69, 20.04], [6.04, 8.57, 20.04], [3.14, 7.39, 20.67], [3.14, 2.51, 20.68], [7.4, 5.95, 21.36], [7.4, 10.93, 21.38], [1.73, 4.75, 21.9], [1.75, 9.66, 21.92], [4.55, 4.93, 22.08], [-0.64, 4.72, 11.44]]}, "notes_on_the_results": {"doubts": ["For Ru in place of Al, with one Al vacancy, at the boundary: its lowest form has an atom on another element's site, and might come apart. Such forms weren't sought systematically, so other cells may have one that was missed. In r²SCAN, at the relaxations' settings, it lies 0.14 eV under the lowest relaxed form with none, from which its barriers would be that much lower. The relaxed hops of its routes don't pass that form, so its barriers assume equilibrium between the forms, and leaving it may take more.", "For Ru in place of Al, with one Al vacancy, at the boundary: its route along [1-10] passes a form with an atom on another element's site, and such routes weren't sought systematically.", "For Ru in place of Al, with one Al vacancy, at the boundary: its route along [11-1] passes a form with an atom on another element's site, and such routes weren't sought systematically."]}, "run_times": ["search for forms and paths on the learned potential PET-MAD (137 atoms): 5,939 s on 16 vCPUs (AMD EPYC).", "r²SCAN relaxations of forms, paths and saddles in the DFT code, 13 runs (137 atoms): 13 to 262 s each on one H100.", "force constants on the learned potential PET-MAD, from which DFT's optimiser starts, 10 runs (137 atoms): 52 to 417 s each on 8 vCPUs (AMD EPYC, Intel Xeon).", "search for forms and paths on the learned potential PET-MAD, 12 runs (95 to 137 atoms): 2 to 1,306 s each on 8 vCPUs (AMD EPYC).", "r²SCAN single point, with a search for lower electronic states, in the DFT code, 12 runs (95 to 137 atoms): 19 to 32 s each on one H100.", "PBEsol stresses of the perfect crystal, for its lattice, in the DFT code (6 atoms): 51 s on 16 vCPUs (AMD EPYC).", "PBEsol single point, with a search for lower electronic states, in the DFT code, 7 runs (95 to 137 atoms): 14 to 21 s each on one H100.", "RPBE stresses of the perfect crystal, for its lattice, in the DFT code (6 atoms): 49 s on 16 vCPUs (AMD EPYC).", "RPBE single point, with a search for lower electronic states, in the DFT code, 8 runs (95 to 138 atoms): 15 to 23 s each on one H100.", "r²SCAN single point, with a search for lower electronic states, in the DFT code (138 atoms): 25 s on one H200.", "PBEsol single point, with a search for lower electronic states, in the DFT code (138 atoms): 15 s on one H200.", "r²SCAN relaxations of forms, paths and saddles in the DFT code, 11 runs (95 atoms): 242 to 1,584 s each on 8 vCPUs (AMD EPYC, AMD EPYC 9755, Intel Xeon).", "r²SCAN single point, with a search for lower electronic states, in the DFT code (96 atoms): 247 s on 8 vCPUs (AMD EPYC).", "PBEsol single point, with a search for lower electronic states, in the DFT code (96 atoms): 120 s on 8 vCPUs (AMD EPYC).", "RPBE single point, with a search for lower electronic states, in the DFT code (96 atoms): 129 s on 8 vCPUs (AMD EPYC)."]}